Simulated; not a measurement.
{"film": "amorphous InGaZnO₄", "defect": "two H in an oxygen vacancy", "series": "Pairs of H in oxygen vacancies in amorphous InGaZnO₄, from site to site", "method": "Plane-wave PAW DFT in our DFT code, at the one k-point (¼, ¼, ¼) and at the film's own fixed lattice. r²SCAN found the structures, with the middle of a smooth cutoff at 330 eV in the searches and then at 540 eV. HSE06, DD-PBE0 and HISS are single points at those structures, at 510 eV. DD-PBE0 has 1/ε∞ = 0.276 of exact exchange, by the film's calculated ε∞, and HISS is a double range-separated hybrid. An even number of electrons was relaxed without spin, and then tested for a lower magnetic state in r²SCAN, but in the hybrids only at saddles with a narrow gap. \"HSE06, relaxed\" is no single point, but has each structure converged again in HSE06. At each charge DFT relaxed starting structures about the site, and for a full shell that stayed there a learned potential proposed more. The lowest form at the site was taken, which needn't be the lowest in the cell. Where hops were searched, it then settled, step by step, into any lower minimum that it reaches with its electrons kept, either over less than 0.2 eV or, if that minimum is no hop away, by a way no higher than its lowest hop. Values are for the settled form unless they say otherwise. At charge 0 only forms with both H on metals were searched, and others may lie lower. At +2, which was searched less widely, the pair is H₂, or one H on metal with a hydroxyl near it. A hop moves an O or H by over 1.5 Å to another site, or changes what an H is bonded to. It keeps any trapped electrons at every minimum and saddle on its way, and in r²SCAN has a barrier back of at least 0.15 eV. Its barrier is r²SCAN's highest saddle over the start, with no zero-point energy or correction for images. Where it has several, those within 0.1 eV of that one were tested too, and some lower ones, as where its prefactor is large. Its rate adds the waiting time over any of them that lengthens the wait by a quarter or more in some method. An untested one may still be the slowest. A rate is along that one way, and counts no time in any minimum but the start. A hop's end may fall further. A single hop may be undone, so these aren't the activation energies of diffusion. Climbing-image nudged elastic bands (NEBs) ran towards the likeliest neighbouring minima. A saddle was sought at each hump, and any that converged was relaxed down both sides, until saddles, or NEBs with no hump, joined the two ends, or a few rounds had run. The lowest hops found are given, with each sort of end in turn. Rates are from harmonic transition-state theory with quantum modes and no thermal expansion, times Skodje and Truhlar's tunnelling factor for a parabolic barrier. A prefactor is one saddle's rate divided by exp(−barrier/kT), so it includes the zero-point energy, which the barrier leaves out. Every method's rate has r²SCAN's prefactor, in which any other mode within 15 cm⁻¹ of zero counts as 15. The modes are the whole cell's, at the lower cutoff. Structures and charges are r²SCAN's. In, Ga and Zn count as bonded to O within 2.65, 2.35 and 2.5 Å, and to H within 2.45, 2.2 and 2.25. A bond to O is broken or made if it passes that by 0.15 Å on both sides. Coordinates are in Å from the O, the vacant site, the H or the middle of two H.", "film's_making": "The film is modelled by 8 cubic, periodic and stoichiometric cells of 168 atoms, with no surface and no hydrogen of their own. A learned potential cooled each from a melt, at 10 K/ps from 1,900 to 700 K, at no pressure. r²SCAN relaxed the cells to zero pressure, though a cube keeps a shear stress of about 1 GPa, and aged them: it put a vacancy (neutral, and +2) or a proton at each O, or a hydride beside each metal atom, relaxed, undid that and relaxed again, and kept any form that was over 0.04 eV lower with no O–O or metal–metal bond. A wider search can still find lower ones. A sputtered or ALD film isn't made so, and its structure may differ.", "known_errors": "At 34 sites r²SCAN's search was repeated with twice the effort and another seed. Of their 50 lowest barriers, 37 stayed within 0.05 eV. The rest moved by a median of 24%, and three several-fold, mostly as the defect began in another form. At the full cutoff and with opposite finite differences, 12 hops' r²SCAN prefactors moved by 0.08 of a decade (root mean square; 20%), but the harmonic approximation itself wasn't tested. Converged again in cells eight times as large, in r²SCAN at the lower cutoff, 61 barriers moved by 0.10 eV (root mean square; 12% of their mean), and most where the defect rearranges the film widely. Nine more had saddles whose filled level lay over r²SCAN's conduction edge or within 0.3 eV of it, and at least four of those ionised. Even with their electrons kept at the defect, the nine fell by 25% on average (17% in HSE06 at those structures), and two by over 75%. At the same structures, 31 r²SCAN barriers differed in VASP by 0.05 eV (root mean square; 6%). Against the RPA at the same structures, 36 barriers of defects with H were on average 12% lower in r²SCAN, and 7 to 8% in HSE06 and DD-PBE0, while HISS's scattered by 12%. For 24 of bare vacancies, the root mean square difference was 5% in HSE06 and DD-PBE0, 10% in r²SCAN and 14% in HISS.", "lab_check": "We found no measured barrier or rate that is known to be this defect's, so these values are unchecked. Models of films' anneals and transistors' drift that were built on like calculations have missed their tests against measurements.", "cell": {"atoms": "In24 Ga24 Zn24 O96", "side_Å": 12.92, "film's_density_g/cm³": 5.84}, "site": "cell 8, site 155 (In3Zn), an O that was chosen at random, apart from its cell's others", "charges": [{"charge": "0", "start": {"vacant_O_site_in_the_perfect_film": {"its_metals_(and_how_many_O_each_has)": "In at 2.06 Å (4 O), Zn at 2.16 Å (5 O), In at 2.21 Å (6 O), In at 2.24 Å (6 O)", "Bader_charge_e": -1.27, "electron's_potential_energy_over_the_mean_at_O_eV": 0.2}, "hydrogen_is": "two H on metals", "hydrogen": [{"nearest_O_Å": 2.755, "its_metals": "Zn at 1.66 Å (3 O), In at 1.95 Å (4 O)", "other_H_Å": 2.546, "Bader_charge_e": -0.45}, {"nearest_O_Å": 2.659, "its_metals": "In at 1.78 Å (3 O), In at 2.14 Å (5 O)", "other_H_Å": 2.546, "Bader_charge_e": -0.44}]}, "search": "31 relaxations at neighbouring places, 20 NEBs and 30 saddles", "ionising": "It can give electrons to the conduction band, as it becomes one H on metal and a hydroxyl. In r²SCAN the lowest such way found has its top 1.51 eV over the start. That is only an upper bound, and has no rate, since the band lies well over its true edge at this k-point.", "hops": [{"hop": "H moves among the metals", "saddles_on_the_way": 2, "H_moves_Å": [1.76, 0.55], "film's_change": {"furthest_move": "O by 1.78 Å", "move_over_0.5_Å": "3 O and 1 Zn", "bonds_broken": "1 In–O and 2 Zn–O", "bonds_made": "2 In–O and 2 Zn–O"}, "saddle": {"its_unstable_mode_moves_most": "O", "hydrogen": [{"nearest_O_Å": 2.58, "its_metals": "Zn at 1.61 Å (3 O), In at 1.95 Å (5 O)", "other_H_Å": 2.055, "Bader_charge_e": -0.43}, {"nearest_O_Å": 2.702, "other_H_Å": 2.055, "Bader_charge_e": -0.41}], "moving_O's_metals": "Ga at 1.79 Å (4 O), In at 2.02 Å (6 O)", "imaginary_wavenumber_cm⁻¹": 132}, "end": {"hydrogen_is": "two H on metals", "hydrogen": [{"nearest_O_Å": 2.578, "its_metals": "Zn at 1.69 Å (4 O), In at 1.81 Å (5 O)", "other_H_Å": 1.932, "Bader_charge_e": -0.43}, {"nearest_O_Å": 2.668, "other_H_Å": 1.932, "Bader_charge_e": -0.4}]}, "end_over_the_start_eV": {"r²SCAN": 0.43, "HSE06": 0.37, "DD-PBE0": 0.37, "HISS": 0.31, "HSE06, relaxed": 0.37}, "barrier_eV": {"r²SCAN": 0.62, "HSE06": 0.59, "DD-PBE0": 0.59, "HISS": 0.53, "HSE06, relaxed": 0.6}, "barrier's_range_across_methods": {"eV": 0.09, "percent_of_their_mean": 15}, "zero-point_change_eV": 0.02, "rates": {"100 °C": {"prefactor_THz": 3.0, "log10_of_the_rate_per_second": {"r²SCAN": 4.1, "HSE06": 4.5, "DD-PBE0": 4.6, "HISS": 5.3, "HSE06, relaxed": 4.4}, "range_in_decades": 1.2, "H's_rate_over_D's": 0.9}, "250 °C": {"prefactor_THz": 3.9, "log10_of_the_rate_per_second": {"r²SCAN": 6.6, "HSE06": 6.9, "DD-PBE0": 6.9, "HISS": 7.5, "HSE06, relaxed": 6.8}, "range_in_decades": 0.9, "H's_rate_over_D's": 0.9}, "400 °C": {"prefactor_THz": 4.5, "log10_of_the_rate_per_second": {"r²SCAN": 8.0, "HSE06": 8.2, "DD-PBE0": 8.3, "HISS": 8.7, "HSE06, relaxed": 8.2}, "range_in_decades": 0.7, "H's_rate_over_D's": 0.9}}}, {"hop": "from two H on metals to H₂", "saddles_on_the_way": 2, "H_moves_Å": [0.91, 1.89], "film's_change": {"furthest_move": "Zn by 0.73 Å", "move_over_0.5_Å": "4 Zn and 2 O", "bonds_broken": "1 Zn–O", "bonds_made": "2 In–O and 2 Zn–O"}, "saddle": {"its_unstable_mode_moves_most": "H", "hydrogen": [{"nearest_O_Å": 2.726, "its_metals": "Zn at 1.64 Å (3 O)", "other_H_Å": 1.013, "Bader_charge_e": -0.29}, {"nearest_O_Å": 2.882, "its_metals": "In at 1.91 Å (3 O)", "other_H_Å": 1.013, "Bader_charge_e": -0.09}], "imaginary_wavenumber_cm⁻¹": 420}, "end": {"hydrogen_is": "H₂", "hydrogen": [{"nearest_O_Å": 2.24, "its_metals": "Zn at 2.08 Å (3 O)", "other_H_Å": 0.763, "Bader_charge_e": -0.03}, {"nearest_O_Å": 2.805, "its_metals": "Zn at 2.19 Å (3 O), In at 2.42 Å (3 O)", "other_H_Å": 0.763, "Bader_charge_e": -0.04}], "trapped_electrons": {"of_the_highest_filled_level": "In with 3 O has 23% (and gains 0.79 e), In with 5 O has 11% (and gains 0.32 e)", "closest_of_those_metals": "In–In at 3.08 Å, against 3.59 in the perfect film"}}, "end_over_the_start_eV": {"r²SCAN": 0.84, "HSE06": 0.79, "DD-PBE0": 0.81, "HISS": 0.89}, "barrier_eV": {"r²SCAN": 1.15, "HSE06": 1.21, "DD-PBE0": 1.25, "HISS": 1.33, "HSE06, relaxed": 1.2}, "barrier's_range_across_methods": {"eV": 0.18, "percent_of_their_mean": 14}, "zero-point_change_eV": -0.06, "rates": {"100 °C": {"prefactor_THz": 150.0, "log10_of_the_rate_per_second": {"r²SCAN": -1.4, "HSE06": -2.1, "DD-PBE0": -2.6, "HISS": -3.8, "HSE06, relaxed": -2.0}, "range_in_decades": 2.4, "H's_rate_over_D's": 1.9}, "250 °C": {"prefactor_THz": 120.0, "log10_of_the_rate_per_second": {"r²SCAN": 2.9, "HSE06": 2.4, "DD-PBE0": 2.1, "HISS": 1.2, "HSE06, relaxed": 2.5}, "range_in_decades": 1.7, "H's_rate_over_D's": 1.6}, "400 °C": {"prefactor_THz": 100.0, "log10_of_the_rate_per_second": {"r²SCAN": 5.4, "HSE06": 5.0, "DD-PBE0": 4.7, "HISS": 4.0, "HSE06, relaxed": 5.0}, "range_in_decades": 1.3, "H's_rate_over_D's": 1.5}}, "notes": ["At the end, relaxing in HSE06 led to another structure, with a move of 0.7 Å, so that has no value."]}, {"hop": "from two H on metals to one H on metal and a hydroxyl", "saddles_on_the_way": 2, "H_moves_Å": [0.15, 3.97], "film's_change": {"furthest_move": "Zn by 0.68 Å", "move_over_0.5_Å": "1 Zn and 1 O", "bonds_broken": "1 Zn–O", "bonds_made": "1 Zn–O"}, "saddle": {"its_unstable_mode_moves_most": "H", "hydrogen": [{"nearest_O_Å": 2.715, "its_metals": "Zn at 1.63 Å (3 O), In at 2.21 Å (4 O), In at 2.32 Å (6 O)", "other_H_Å": 3.167, "Bader_charge_e": -0.47}, {"nearest_O_Å": 1.5, "its_metals": "In at 1.80 Å (4 O)", "other_H_Å": 3.167, "Bader_charge_e": -0.08}], "imaginary_wavenumber_cm⁻¹": 1263}, "end": {"hydrogen_is": "one H on metal and a hydroxyl", "hydrogen": [{"nearest_O_Å": 2.674, "its_metals": "Zn at 1.64 Å (3 O), In at 2.02 Å (6 O)", "other_H_Å": 5.031, "Bader_charge_e": -0.47}, {"nearest_O_Å": 0.968, "next_O_Å": 2.1, "between_those_O_Å": 2.98, "nearest_O's_metals": "Ga at 1.89 Å (5 O), Zn at 2.28 Å (5 O), In at 2.45 Å (4 O)", "other_H_Å": 5.031, "Bader_charge_e": 0.58}], "trapped_electrons": {"of_the_highest_filled_level": "In with 4 O has 28% (and gains 0.85 e), In with 5 O has 11% (and gains 0.27 e)", "closest_of_those_metals": "In–In at 3.09 Å, against 3.59 in the perfect film"}}, "end_over_the_start_eV": {"r²SCAN": -0.15, "HSE06": -0.21, "DD-PBE0": -0.19, "HISS": -0.1, "HSE06, relaxed": -0.21}, "barrier's_range_across_methods": {"eV": 0.34, "percent_of_their_mean": 18}, "zero-point_change_eV": -0.08, "rates": {"100 °C": {"prefactor_THz": 1500.0, "log10_of_the_rate_per_second": {"r²SCAN": -8.3, "HSE06": -9.5, "DD-PBE0": -10.1, "HISS": -12.9, "HSE06, relaxed": -9.6}, "range_in_decades": 4.6, "H's_rate_over_D's": 3.7}, "250 °C": {"prefactor_THz": 550.0, "log10_of_the_rate_per_second": {"r²SCAN": -2.0, "HSE06": -2.9, "DD-PBE0": -3.3, "HISS": -5.3, "HSE06, relaxed": -2.9}, "range_in_decades": 3.3, "H's_rate_over_D's": 2.1}, "400 °C": {"prefactor_THz": 380.0, "log10_of_the_rate_per_second": {"r²SCAN": 1.6, "HSE06": 0.9, "DD-PBE0": 0.5, "HISS": -1.0, "HSE06, relaxed": 0.9}, "range_in_decades": 2.6, "H's_rate_over_D's": 1.8}}}]}], "note_on_the_runs": "A run of rough relaxations has up to four, with the time of all and the steps of the longest.", "run_times": ["rough r²SCAN relaxations of a search, in our DFT code, 8 runs (169 atoms): 356 to 849 s each on 8 vCPUs (AMD EPYC).", "rough r²SCAN bands, with their saddles and descents, in our DFT code, 20 runs (169 atoms): 288 to 2,763 s each on 8 vCPUs (AMD EPYC, Intel Xeon).", "r²SCAN saddle search and single point, in our DFT code, 4 runs (169 atoms): 230 to 275 s each on 8 vCPUs (AMD EPYC).", "single points in HSE06, DD-PBE0, HISS, with the search for lower states, in our DFT code, 6 runs (169 atoms): 38 to 105 s each on one H200.", "HSE06 saddle search and single point, in our DFT code, 3 runs (169 atoms): 27 to 31 s each on one H200.", "r²SCAN relaxation and single point, in our DFT code, 3 runs (169 atoms): 198 to 229 s each on 8 vCPUs (AMD EPYC).", "HSE06 relaxation and single point, in our DFT code, 3 runs (169 atoms): 22 to 31 s each on one H200.", "the whole cell's rough r²SCAN force constants, by finite differences, in our DFT code, 4 runs (169 atoms): 174 to 211 s each on one H200."]}